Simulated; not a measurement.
{"series": "Pairs of an interstitial H with a defect on a site of Si in orthorhombic Si2N2O, at the charge +1", "what_changes": "the partner", "about": "These values are gathered from the members' own records, and the series may have further members that aren't given here. A pair of members is compared in the methods that have both. The methods disagree on it if two put it in opposite orders, each by more than any stated margin, and it's otherwise too close to tell if one is within that margin. Signs are counted likewise. A percentage is null where the mean size is within the margin. Agreement between methods doesn't show that they're right.", "quantities": [{"quantity": "the relaxation volume with the Fermi level tied to the conduction band's edge, in Å³", "methods_and_checks": ["Plane-wave PAW DFT, from supercells' stresses, with each method on its own lattice. Against measurements, and as a share of their mean size, HSE06 missed the volumes of 12 dopants in Si, Ge, GaAs and diamond by 20% on average, the pressure shifts of 16 levels in Si, Ge, GaAs and InP by 19%, and the traceless dipoles of 6 defects in Si and diamond by 26%, with every clear sign right. Most of those levels' shifts are largely the band's own. No other host was checked, and so no oxide or nitride."], "members": [{"member": "Al on a site of Si", "HSE06": 11.9, "DD-r²SCAN": 12.3, "HSEsol": 11.2}, {"member": "B on a site of Si", "HSE06": -2.7, "DD-r²SCAN": -1.8, "HSEsol": -3.4}], "agreement": {"margin": 0.7, "all methods": {"on_each_member's_sign": {"agree": 2, "disagree": 0}, "on_each_pair's_order": {"agree": 1, "disagree": 0}}, "DD-r²SCAN against HSE06": {"on_each_member's_sign": {"agree": 2, "disagree": 0}, "on_each_pair's_order": {"agree": 1, "disagree": 0}, "mean_difference": 0.65, "mean_absolute_difference_as_percent_of_the_mean_size": 8.9, "mean_absolute_difference_in_changes_between_members_as_percent_of_their_mean_size": 3.4}, "HSEsol against HSE06": {"on_each_member's_sign": {"agree": 2, "disagree": 0}, "on_each_pair's_order": {"agree": 1, "disagree": 0}, "mean_difference": -0.7, "mean_absolute_difference_as_percent_of_the_mean_size": 9.6, "mean_absolute_difference_in_changes_between_members_as_percent_of_their_mean_size": 0.0}}}]}